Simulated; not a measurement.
{"title": "Diffusion of I through RhSi, as an interstitial", "series": ["I in silicides, between the sites", "Light impurities in RhSi, between the sites"], "method": "Plane-wave PAW DFT in VASP 6.6.1, in a neutral periodic cell of the ideal crystal, of fixed size, with no spin–orbit coupling. The supercells have no spin, though PBEsol tested the guest's main structures for a moment. The learned potentials PET-OMat-S 1.0 and PET-MAD-S 1.6 proposed structures and shaped the optimiser's steps, and give none of the values. r²SCAN relaxed them with quicker settings: a coarse 2×2×2 k-mesh, a smearing of 0.2 eV, a cutoff of 400 eV, and softer PAW datasets, some with fewer semicore shells. Those also gave the guest's force constants, by central differences with the host held still. Its final energies are single points at 500 eV, with the recommended or harder datasets, on a 5×5×5 mesh in the coarse mesh's density (Harris's energy), extrapolated from a smearing of 0.1 eV to none. For those each structure was given any symmetry that it had within 0.1 Å, and stretched to those datasets' lattice, which was relaxed at 800 eV. r²SCAN+rVV10, PBEsol and RPBE gave single points at those structures on the coarse mesh, stretched to each one's own lattice (for r²SCAN+rVV10 only to first order, by the pressure), and take r²SCAN's correction for the mesh and its force constants. Each relaxed its own gases and elements.", "search": "Between them the potentials found 72 forms and tried 280 paths. r²SCAN's runs on those that could matter numbered 118 for single points, 13 for relaxations and 13 for searches for saddles. Each new saddle that converged was followed down to its ends. Twenty random cases were searched again, harder and from another seed but with the same potentials. They gave no path that was over 0.02 eV (1%) lower. The guest may push out a host atom that stays near, but the crystal has no other defect. In a real film, grain boundaries are often much faster than the lattice.", "definitions": "A migration barrier is the highest saddle of the lowest path found on which the guest can travel without end in those directions, over its lowest form. Directions are on the conventional cell's three axes. The diffusivity is a lone interstitial's, from harmonic transition-state theory for each hop found, summed over the crystal's network of them. It counts only the guest's own vibrations, and leaves out the host's, tunnelling, recrossing, expansion, melting and changes of phase. The theory fails where a barrier is under a few kT, and an error of 0.1 eV is 0.75 decades at 400 °C. The activation energy and D₀ are those of the tangent to ln D against 1/kT. The permeability is the interstitials' steady flux times a film's thickness, with 1 bar of each named gas on one side and no guest on the other. It assumes a dilute solution, surfaces in equilibrium with the gases, and that no compound of the guest forms, so under a reactive gas it's only a coefficient, to be scaled down to the guest's real activity. A relaxation volume is the defect's swelling of the crystal at a fixed shape: the rise in the cell's pressure times its volume, over the bulk modulus for an even scaling of the perfect crystal. A free crystal's can differ much where the crystal is anisotropic or its atoms shift under pressure, and a small one even in sign. The strain energy is roughly what the even swelling would release, and hasn't been taken off.", "known_errors": "We found no sound measurement for this sort of guest and host, so these values are unchecked. In tests, a still finer mesh moved barriers by up to 0.04 eV (3%) in eight cases, harder datasets at 600 eV by up to 0.01 eV (1%) in six, and a self-consistent density by as much in five. The fine mesh's own correction can be 0.2 eV (about 10%), so the path that the coarse one chose may not be quite the lowest. The cell's size wasn't tested. Relaxation volumes come from the coarse mesh, and were up to 12% off for five interstitials, and probably about 20% for copper's vacancy, though one doubtful test gave 50%. A hop that seemed to lie well under the highest had only one single point, which can miss its top.", "doubts": ["Some of these results are doubtful; see the notes after them."], "host": {"name": "RhSi", "structure": "MnP type", "space_group": "Pnma (62)", "r²SCAN lattice constants, Å": [5.548, 3.093, 6.38], "r²SCAN bulk modulus, under a uniform stretch with no relaxation, GPa": 228, "supercell": "96 sites, about 11 Å or more from their images", "formation energy, eV per atom": {"r²SCAN": -0.84, "r²SCAN+rVV10": -0.85, "PBEsol": -0.89, "RPBE": -0.8}, "r²SCAN mean Bader charges, e": {"Rh": -0.83, "Si": 0.83}}, "traps": "In r²SCAN, the Rh vacancy binds this guest by 2.72 eV. That vacancy isn't a plain one: with the guest a host atom takes another element's site. In r²SCAN, the Si vacancy binds this guest by 5.30 eV. With vacancies in equilibrium, r²SCAN has at most about 10^-16 of the guests as interstitials at 400 °C. So a measured diffusivity would be that much lower, unless the guest moves faster with vacancies, which wasn't calculated. Such traps lower the effective diffusivity, but not the steady permeation by interstitials.", "values": {"migration barrier along [0 1 0], eV": {"static": {"r²SCAN": 2.9, "r²SCAN+rVV10": 2.95, "PBEsol": 2.65, "RPBE": 2.54}, "with zero-point energies": {"r²SCAN": 2.89, "r²SCAN+rVV10": 2.94, "PBEsol": 2.64, "RPBE": 2.52}}, "migration barrier within the (1 0 0) plane, eV": {"static": {"r²SCAN": 3.02, "r²SCAN+rVV10": 3.08, "PBEsol": 2.68, "RPBE": 2.54}, "with zero-point energies": {"r²SCAN": 3.01, "r²SCAN+rVV10": 3.07, "PBEsol": 2.67, "RPBE": 2.53}}, "migration barrier in all three dimensions, eV": {"static": {"r²SCAN": 3.18, "r²SCAN+rVV10": 3.24, "PBEsol": 2.91, "RPBE": 2.74}, "with zero-point energies": {"r²SCAN": 3.17, "r²SCAN+rVV10": 3.22, "PBEsol": 2.89, "RPBE": 2.73}}, "agreement": "r²SCAN, r²SCAN+rVV10, PBEsol and RPBE put the lowest static barrier from 2.54 to 2.95 eV, a spread of 14% of r²SCAN's value.", "diffusivity in the fastest direction": {"direction, in r²SCAN at 400 °C": "along [0 1 0]", "log₁₀ D, with D in m²/s": {"100 °C": {"r²SCAN": -46.1, "r²SCAN+rVV10": -46.8, "PBEsol": -42.6, "RPBE": -40.8}, "400 °C": {"r²SCAN": -28.8, "r²SCAN+rVV10": -29.1, "PBEsol": -26.7, "RPBE": -25.6}, "800 °C": {"r²SCAN": -20.7, "r²SCAN+rVV10": -21.0, "PBEsol": -19.2, "RPBE": -18.6}}, "activation energy at 400 °C, eV": {"r²SCAN": 2.88, "r²SCAN+rVV10": 2.93, "PBEsol": 2.66, "RPBE": 2.52}, "log₁₀ D₀ at 400 °C, with D₀ in m²/s": {"r²SCAN": -7.2, "r²SCAN+rVV10": -7.2, "PBEsol": -6.7, "RPBE": -6.7}}, "diffusivity in the slowest direction": {"direction, in r²SCAN at 400 °C": "along [1 0 0]", "log₁₀ D, with D in m²/s": {"100 °C": {"r²SCAN": -49.4, "r²SCAN+rVV10": -50.1, "PBEsol": -45.7, "RPBE": -43.4}, "400 °C": {"r²SCAN": -30.3, "r²SCAN+rVV10": -30.7, "PBEsol": -28.3, "RPBE": -27.0}, "800 °C": {"r²SCAN": -21.4, "r²SCAN+rVV10": -21.7, "PBEsol": -20.2, "RPBE": -19.4}}, "activation energy at 400 °C, eV": {"r²SCAN": 3.17, "r²SCAN+rVV10": 3.23, "PBEsol": 2.9, "RPBE": 2.73}, "log₁₀ D₀ at 400 °C, with D₀ in m²/s": {"r²SCAN": -6.5, "r²SCAN+rVV10": -6.5, "PBEsol": -6.6, "RPBE": -6.6}}, "log₁₀ of the permeability in the fastest direction, in atoms m⁻¹ s⁻¹": {"under I₂": {"100 °C": {"r²SCAN": -103.2, "r²SCAN+rVV10": -101.8, "PBEsol": -97.9, "RPBE": -98.8}, "400 °C": {"r²SCAN": -49.7, "r²SCAN+rVV10": -49.0, "PBEsol": -46.6, "RPBE": -47.1}, "800 °C": {"r²SCAN": -24.8, "r²SCAN+rVV10": -24.4, "PBEsol": -22.7, "RPBE": -23.0}}, "under HI and H₂": {"100 °C": {"r²SCAN": -104.9, "r²SCAN+rVV10": -103.4, "PBEsol": -99.7, "RPBE": -100.0}, "400 °C": {"r²SCAN": -50.9, "r²SCAN+rVV10": -50.0, "PBEsol": -47.8, "RPBE": -47.9}, "800 °C": {"r²SCAN": -25.7, "r²SCAN+rVV10": -25.2, "PBEsol": -23.6, "RPBE": -23.7}}}}, "the lowest form, in r²SCAN": {"form": "The guest is on a site of Si, 0.1 Å from its centre. Site with no atom of its own within 0.7 Å: Si (2.6 Å from the guest). An atom of Si (3.2 Å from the guest) lies off the sites, or shares one. An atom of Si (3.6 Å from the guest) lies off the sites, or shares one.", "guest's nearest atoms' distances, Å": {"Rh": [2.55, 2.57, 2.57, 2.64, 2.65, 2.65], "Si": [2.88, 3.19, 3.24, 3.29]}, "guest's Bader charge, e": 0.18, "guest's Bader volume, Å³": 19.2, "quanta of the guest's vibrations, meV": [20, 23, 24], "relaxation volume, Å³": 28.6, "strain energy of the fixed cell, eV": 0.44, "atoms around the guest (x y z from it, Å)": "Rh -1.00 1.80 1.50; Rh -0.99 -1.68 1.68; Rh 1.84 0.08 -1.80; Rh 1.84 -1.66 0.90; Rh 1.79 1.74 0.87; Rh -1.03 0.25 -2.43; Si -2.09 1.82 -0.79; Si 0.22 -3.18 -0.03; Si -2.48 -1.35 -1.59; Si 0.06 3.29 -0.07"}, "the highest saddle for travel along [0 1 0], in r²SCAN": {"on a hop in which": "an atom of Rh moves 1.93 Å, the guest moves 1.77 Å and an atom of Si moves 1.06 Å", "form": "The guest lies 1.28 Å from the nearest site, which is one of Rh. Sites with no atom of their own within 0.7 Å: Rh (1.3 Å from the guest), Si (1.4 Å from the guest). An atom of Rh (2.4 Å from the guest) lies off the sites, or shares one. An atom of Si (2.7 Å from the guest) lies off the sites, or shares one.", "guest's nearest atoms' distances, Å": {"Rh": [2.41, 2.49, 2.57, 2.77, 3.07], "Si": [2.7, 2.74, 2.93, 2.95]}, "guest's Bader charge, e": 0.08, "guest's Bader volume, Å³": 19.6, "quanta of the guest's vibrations across the path, meV": [18, 24], "relaxation volume, Å³": 34.1, "strain energy of the fixed cell, eV": 0.63, "atoms around the guest (x y z from it, Å)": "Rh 1.45 1.91 0.25; Rh -2.04 1.12 -0.89; Rh 0.91 -2.41 -0.08; Si -0.78 -1.94 1.71; Si 2.04 -0.71 -1.68; Rh 0.92 -0.54 2.56; Si -0.86 2.68 0.85; Si -0.45 0.95 -2.76; Rh -1.90 -2.32 -0.66; Si -0.16 -2.28 -2.35; Si -2.91 0.95 1.49; Si 2.89 0.87 1.68"}, "the highest saddle for travel within the (1 0 0) plane, in r²SCAN": {"on a hop in which": "an atom of Si moves 1.91 Å, the guest moves 1.21 Å and an atom of Si moves 1.11 Å", "form": "The guest lies 0.97 Å from the nearest site, which is one of Si. Sites with no atom of their own within 0.7 Å: Si (1.0 Å from the guest), Rh (1.7 Å from the guest), Si (2.8 Å from the guest), Si (3.1 Å from the guest). An atom of Si (2.5 Å from the guest) lies off the sites, or shares one. An atom of Si (3.0 Å from the guest) lies off the sites, or shares one. An atom of Rh (3.1 Å from the guest) lies off the sites, or shares one. An atom of Si (3.4 Å from the guest) lies off the sites, or shares one.", "guest's nearest atoms' distances, Å": {"Rh": [2.42, 2.6, 2.66, 3.08], "Si": [2.53, 3.0, 3.04, 3.06, 3.1, 3.14]}, "guest's Bader charge, e": 0.06, "guest's Bader volume, Å³": 20.2, "quanta of the guest's vibrations across the path, meV": [16, 29], "relaxation volume, Å³": 34.7, "strain energy of the fixed cell, eV": 0.65, "atoms around the guest (x y z from it, Å)": "Rh -0.90 2.11 0.75; Si 0.34 -1.71 -1.83; Rh 2.13 -1.49 0.04; Rh 1.94 1.82 0.06; Si 0.38 -2.90 0.70; Si -1.88 1.78 -1.59; Si 1.09 -1.38 2.50; Rh -1.50 -2.63 -0.58; Si -2.65 0.29 1.59; Si 0.99 1.86 2.33; Rh -0.78 0.22 3.12; Rh 2.00 0.00 -2.61; Rh -0.83 0.17 -3.26; Si -2.29 -1.26 -2.15; Si 3.04 0.19 1.53; Si 0.23 3.34 -0.94"}, "the highest saddle for travel in all three dimensions, in r²SCAN": {"on a hop in which": "an atom of Rh moves 1.98 Å and the guest moves 1.15 Å", "form": "The guest lies 1.06 Å from the nearest site, which is one of Si. Sites with no atom of their own within 0.7 Å: Si (1.1 Å from the guest), Rh (1.3 Å from the guest). An atom of Rh (2.4 Å from the guest) lies off the sites, or shares one. An atom of Si (2.7 Å from the guest) lies off the sites, or shares one.", "guest's nearest atoms' distances, Å": {"Rh": [2.39, 2.53, 2.54], "Si": [2.66, 2.7, 3.0]}, "guest's Bader charge, e": 0.14, "guest's Bader volume, Å³": 19.8, "quanta of the guest's vibrations, meV": [17, 18, 29], "relaxation volume, Å³": 34.8, "strain energy of the fixed cell, eV": 0.66, "atoms around the guest (x y z from it, Å)": "Rh 0.21 2.01 1.29; Rh 2.38 0.81 0.28; Rh -0.62 -2.30 0.88; Si -1.88 0.85 -1.67; Si 0.61 -2.09 -1.60; Si 0.45 2.84 -0.86; Si -2.42 -0.73 1.82; Rh 2.19 -2.29 0.25; Rh -0.62 -0.74 -3.03; Si -1.78 -2.31 -1.44; Si 1.32 0.83 2.92; Rh 2.25 -0.67 -2.40; Rh -3.39 0.84 0.22"}, "path": {"about": "These hops can be repeated without end, with any steps between forms that differ by under 0.35 Å, which are taken to have no barrier and aren't listed. Energies here are r²SCAN's with the quicker settings, which can be 0.1 eV or more off, over form A, which is the lowest. A form with no energy wasn't fully relaxed in DFT, and its shape may be a learned potential's.", "forms": {"A": {"energy, eV": 0.0, "form": "The guest is on a site of Si, 0.1 Å from its centre. Site with no atom of its own within 0.7 Å: Si (2.6 Å from the guest). An atom of Si (3.2 Å from the guest) lies off the sites, or shares one. An atom of Si (3.6 Å from the guest) lies off the sites, or shares one.", "guest's nearest atoms' distances, Å": {"Rh": [2.55, 2.57, 2.57, 2.64, 2.65, 2.65], "Si": [2.88, 3.19, 3.24, 3.29]}}, "B": {"energy, eV": 0.05, "form": "The guest is on a site of Si, 0.1 Å from its centre. Site with no atom of its own within 0.7 Å: Si (2.6 Å from the guest). An atom of Si (3.5 Å from the guest) lies off the sites, or shares one. An atom of Si (3.5 Å from the guest) lies off the sites, or shares one.", "guest's nearest atoms' distances, Å": {"Rh": [2.55, 2.57, 2.57, 2.63, 2.65, 2.68], "Si": [2.86, 3.19, 3.28]}}, "C": {"energy, eV": null, "form": "The guest is on a site of Si, 0.14 Å from its centre. An atom of Si (4.3 Å from the guest) lies off the sites, or shares one.", "guest's nearest atoms' distances, Å": {"Rh": [2.56, 2.58, 2.61, 2.62, 2.62, 2.73], "Si": [2.84, 2.92, 3.2, 3.22]}}, "D": {"energy, eV": null, "form": "The guest is on a site of Si, 0.28 Å from its centre. An atom of Si (2.8 Å from the guest) lies off the sites, or shares one.", "guest's nearest atoms' distances, Å": {"Rh": [2.49, 2.54, 2.54, 2.67, 2.67, 2.7], "Si": [2.83, 3.12, 3.13]}}, "E": {"energy, eV": null, "form": "The guest is on a site of Si, 0.54 Å from its centre. An atom of Si (2.5 Å from the guest) lies off the sites, or shares one.", "guest's nearest atoms' distances, Å": {"Rh": [2.43, 2.49, 2.54, 2.62, 2.94, 3.05], "Si": [2.51, 2.9, 3.12]}}, "F": {"energy, eV": 1.99, "form": "The guest is on a site of Si, 0.39 Å from its centre. An atom of Si (2.6 Å from the guest) lies off the sites, or shares one.", "guest's nearest atoms' distances, Å": {"Rh": [2.44, 2.53, 2.54, 2.69, 2.75, 2.87], "Si": [2.58, 2.8, 2.95, 3.12]}}, "G": {"energy, eV": 2.47, "form": "The guest is on a site of Rh, 0.62 Å from its centre. Sites with no atom of their own within 0.7 Å: Si (1.9 Å from the guest), Si (2.7 Å from the guest). An atom of Rh (2.6 Å from the guest) lies off the sites, or shares one. An atom of Si (3.0 Å from the guest) lies off the sites, or shares one. An atom of Si (3.2 Å from the guest) lies off the sites, or shares one.", "guest's nearest atoms' distances, Å": {"Rh": [2.6, 2.65, 2.79, 2.91], "Si": [2.73, 2.76, 2.92, 2.98, 3.17, 3.21]}}, "H": {"energy, eV": null, "form": "The guest is on a site of Rh, 0.42 Å from its centre. Site with no atom of its own within 0.7 Å: Si (2.7 Å from the guest). An atom of Rh (2.5 Å from the guest) lies off the sites, or shares one. An atom of Si (3.2 Å from the guest) lies off the sites, or shares one.", "guest's nearest atoms' distances, Å": {"Rh": [2.51, 2.65, 3.02, 3.12], "Si": [2.56, 2.7, 2.71, 2.78, 2.93, 3.24]}}, "I": {"energy, eV": 2.13, "form": "The guest is on a site of Rh, 0.32 Å from its centre. Site with no atom of its own within 0.7 Å: Si (2.6 Å from the guest). An atom of Rh (2.5 Å from the guest) lies off the sites, or shares one. An atom of Si (3.2 Å from the guest) lies off the sites, or shares one.", "guest's nearest atoms' distances, Å": {"Rh": [2.49, 2.73, 2.97, 3.03, 3.19], "Si": [2.57, 2.69, 2.72, 2.81, 2.92, 3.19]}}, "J": {"energy, eV": 2.88, "form": "The guest is on a site of Rh, 0.22 Å from its centre. An atom of Rh (2.5 Å from the guest) stands on a site of Si. An atom of Si (3.9 Å from the guest) lies off the sites, or shares one.", "guest's nearest atoms' distances, Å": {"Rh": [2.55, 2.79, 2.96, 3.14, 3.21], "Si": [2.58, 2.58, 2.79, 2.83, 2.83]}}, "K": {"energy, eV": 2.81, "form": "The guest is on a site of Rh, 0.32 Å from its centre. An atom of Rh (2.5 Å from the guest) stands on a site of Si. An atom of Si (3.9 Å from the guest) lies off the sites, or shares one.", "guest's nearest atoms' distances, Å": {"Rh": [2.48, 2.72, 3.13, 3.21, 3.21], "Si": [2.55, 2.55, 2.83, 2.9, 2.9]}}}, "hops": [{"from": "A", "to": "B", "top, eV": null, "note": "No saddle was shown to join these forms. The path is a learned potential's or a straight one, which DFT checked only by single points."}, {"from": "B", "to": "C", "top, eV": null, "note": "No saddle was shown to join these forms. The path is a learned potential's or a straight one, which DFT checked only by single points."}, {"from": "C", "to": "D", "top, eV": null, "note": "No saddle was shown to join these forms. The path is a learned potential's or a straight one, which DFT checked only by single points."}, {"from": "D", "to": "C", "top, eV": null, "note": "No saddle was shown to join these forms. The path is a learned potential's or a straight one, which DFT checked only by single points."}, {"from": "C", "to": "B", "top, eV": null, "note": "No saddle was shown to join these forms. The path is a learned potential's or a straight one, which DFT checked only by single points."}, {"from": "B", "to": "E", "top, eV": null, "note": "No saddle was shown to join these forms. The path is a learned potential's or a straight one, which DFT checked only by single points."}, {"from": "E", "to": "F", "top, eV": null, "note": "No saddle was shown to join these forms. The path is a learned potential's or a straight one, which DFT checked only by single points."}, {"from": "F", "to": "G", "in which": "an atom of Rh moves 1.93 Å, the guest moves 1.77 Å and an atom of Si moves 1.06 Å", "top, eV": 2.96}, {"from": "G", "to": "H", "top, eV": null, "note": "No saddle was shown to join these forms. The path is a learned potential's or a straight one, which DFT checked only by single points."}, {"from": "I", "to": "J", "in which": "an atom of Rh moves 1.02 Å and an atom of Si moves 0.94 Å", "top, eV": 2.88}, {"from": "J", "to": "K", "in which": "an atom of Rh moves 0.63 Å", "top, eV": 2.88}, {"from": "K", "to": "J", "in which": "an atom of Rh moves 0.63 Å", "top, eV": 2.88}, {"from": "J", "to": "I", "in which": "an atom of Rh moves 1.02 Å and an atom of Si moves 0.94 Å", "top, eV": 2.88}, {"from": "H", "to": "G", "top, eV": null, "note": "No saddle was shown to join these forms. The path is a learned potential's or a straight one, which DFT checked only by single points."}, {"from": "G", "to": "F", "in which": "an atom of Rh moves 1.93 Å, the guest moves 1.77 Å and an atom of Si moves 1.06 Å", "top, eV": 2.96}, {"from": "F", "to": "E", "top, eV": null, "note": "No saddle was shown to join these forms. The path is a learned potential's or a straight one, which DFT checked only by single points."}, {"from": "E", "to": "B", "top, eV": null, "note": "No saddle was shown to join these forms. The path is a learned potential's or a straight one, which DFT checked only by single points."}, {"from": "B", "to": "A", "top, eV": null, "note": "No saddle was shown to join these forms. The path is a learned potential's or a straight one, which DFT checked only by single points."}]}, "notes_on_the_results": {"doubts": ["In the lowest interstitial at least one of the host's atoms has left its own site, which may take a high barrier. The values assume that such an atom stays near, though it may go off altogether and leave the guest with a vacancy.", "The fixed cell holds 0.44 eV of strain with the lowest interstitial, and in a larger one its energy would probably be lower by half of that or more.", "The fixed cell holds 0.63 eV of strain with the highest saddle, and in a larger one its energy would probably be lower by half of that or more.", "The fixed cell holds 0.65 eV of strain with the highest saddle of a further direction, and in a larger one its energy would probably be lower by half of that or more.", "The fixed cell holds 0.66 eV of strain with the highest saddle of a further direction, and in a larger one its energy would probably be lower by half of that or more.", "At a limiting saddle it's mostly the host's atoms that move, so its prefactor assumes a quantum of 20 meV for them."]}, "run_times": ["a perfect crystal, relaxed in r²SCAN in VASP, 4 runs (1 to 8 atoms): 74 to 798 s each on 32 vCPUs (AMD EPYC, Intel Xeon).", "a perfect crystal, relaxed in PBEsol in VASP, 3 runs (1 to 8 atoms): 35 to 871 s each on 32 vCPUs (AMD EPYC).", "a perfect crystal, relaxed in RPBE in VASP, 3 runs (1 to 8 atoms): 33 to 581 s each on 32 vCPUs (AMD EPYC, Intel Xeon).", "a perfect crystal, relaxed in r²SCAN+rVV10 in VASP, 3 runs (1 to 8 atoms): 77 to 952 s each on 32 vCPUs (AMD EPYC).", "a reference gas, relaxed in r²SCAN in VASP, with its vibrations, 3 runs (2 atoms): 191 to 381 s each on 16 vCPUs (AMD EPYC, Intel Xeon).", "a reference gas, relaxed in PBEsol in VASP, with its vibrations, 3 runs (2 atoms): 65 to 195 s each on 16 vCPUs (AMD EPYC).", "a reference gas, relaxed in RPBE in VASP, with its vibrations, 3 runs (2 atoms): 65 to 102 s each on 16 vCPUs (AMD EPYC).", "a reference gas, relaxed in r²SCAN+rVV10 in VASP, with its vibrations, 3 runs (2 atoms): 435 to 550 s each on 16 vCPUs (AMD EPYC, Intel Xeon).", "single points in r²SCAN and r²SCAN+rVV10 in VASP, with Bader charges by critic2, and r²SCAN's levels on the fine mesh, 9 runs (96 to 97 atoms): 2,313 to 7,980 s each on 32 vCPUs (AMD EPYC, Intel Xeon).", "a PBEsol single point in VASP, on the coarse mesh, 9 runs (96 to 97 atoms): 444 to 1,268 s each on 16 vCPUs (AMD EPYC, Intel Xeon).", "a RPBE single point in VASP, on the coarse mesh, 9 runs (96 to 97 atoms): 425 to 1,344 s each on 16 vCPUs (AMD EPYC, Intel Xeon).", "a search for forms and paths with the learned potential PET-OMat-S 1.0, which only proposes structures (97 atoms): 2,463 s on 8 vCPUs (AMD EPYC).", "a search for forms and paths with the learned potential PET-MAD-S 1.6, which only proposes structures (97 atoms): 2,178 s on 8 vCPUs (AMD EPYC).", "the choice of the next runs, with any further paths from the learned potential PET-OMat-S 1.0, 25 runs: 3 to 255 s each on 4 vCPUs (AMD EPYC, Intel Xeon).", "a r²SCAN single point in VASP, to screen a proposed structure, 118 runs (97 atoms): 291 to 1,107 s each on 16 vCPUs (AMD EPYC, Intel Xeon).", "a r²SCAN relaxation in VASP, with the guest's force constants, 13 runs (97 atoms): 1,046 to 3,199 s each on 32 vCPUs (AMD EPYC, Intel Xeon).", "a r²SCAN search for a saddle in VASP, with the guest's force constants and a descent to its ends, 13 runs (97 atoms): 1,800 to 8,226 s each on 32 vCPUs (AMD EPYC, Intel Xeon).", "PBEsol single points in VASP, with and without spin, 2 runs (97 atoms): 761 to 956 s each on 16 vCPUs (AMD EPYC, Intel Xeon)."]}